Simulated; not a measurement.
{"series": "Adsorption of the compounds SiX4 on hydroxylated wurtzite ZnO(0001), with 5.6 bridging OH per nm²", "what_changes": "the ligands", "about": "These values are gathered from the members' own records, and the series may have further members that aren't given here. A pair of members is compared in the methods that have both. The methods disagree on it if two put it in opposite orders, each by more than any stated margin, and it's otherwise too close to tell if one is within that margin. Signs are counted likewise. A percentage is null where the mean size is within the margin. Agreement between methods doesn't show that they're right.", "quantities": [{"quantity": "adsorption energy, in eV", "methods_and_checks": ["Plane-wave PAW DFT, with one adsorbate in a periodic slab's cell. A learned potential proposed the poses, r²SCAN+rVV10 relaxed the best, and the other functionals took its lowest structure, which they relaxed again on metals and left as it was elsewhere, so another form may be lower in them. Each value is for the lowest structure found in which the adsorbate stays whole, counted from the clean slab and the free adsorbate, and is negative for binding. A member that reacted in every start, or in effect in its lowest structure, is missing. Reactions weren't searched for and no barrier was calculated, so a member with no remark on a lower product may be only metastable too. Members can also differ in their cell, as each one's coverage shows, and unlike surfaces in their slab's thickness and in how fully they're ended."], "members": [{"member": "SiH4", "note": "0.9 per nm²; Si bonded to the surface's O at 1.69 Å, with 3 Zn–O bonds of the slab opened; the search also met a lower product of a reaction, at -1.35 eV in r²SCAN+rVV10; its class is unchecked against measurements", "r²SCAN+rVV10": -0.86, "rev-vdW-DF2": -0.65, "RPBE-D3": -0.76, "HSE06-D3": -0.94, "ωB97M-V": -0.63}, {"member": "SiF4", "note": "0.9 per nm²; Si bonded to the surface's O at 1.70 Å, with 4 Zn–O bonds of the slab opened; its class is unchecked against measurements", "r²SCAN+rVV10": -1.9, "rev-vdW-DF2": -1.45, "RPBE-D3": -1.38, "HSE06-D3": -1.85, "ωB97M-V": -1.86}, {"member": "SiCl4", "note": "0.9 per nm²; Si bonded to the surface's O at 1.69 Å, hydrogen-bonded, with 3 Zn–O bonds of the slab opened; the search also met a lower product of a reaction, at -3.51 eV in r²SCAN+rVV10; its class is unchecked against measurements", "r²SCAN+rVV10": -1.85, "rev-vdW-DF2": -1.57, "RPBE-D3": -1.57, "HSE06-D3": -2.04, "ωB97M-V": -1.85}, {"member": "Si(OEt)4", "note": "0.9 per nm²; Si bonded to the surface's O at 1.64 Å, hydrogen-bonded, with 4 Zn–O and 1 O–H bonds of the slab opened; its class is unchecked against measurements", "r²SCAN+rVV10": -2.2, "rev-vdW-DF2": -1.73, "RPBE-D3": -2.02, "HSE06-D3": -2.19, "ωB97M-V": -2.13}], "agreement": {"margin": 0.05, "all methods": {"on_each_member's_sign": {"agree": 4, "disagree": 0}, "on_each_pair's_order": {"agree": 5, "disagree": 0, "too_close_to_tell": 1}}, "rev-vdW-DF2 against r²SCAN+rVV10": {"on_each_member's_sign": {"agree": 4, "disagree": 0}, "on_each_pair's_order": {"agree": 5, "disagree": 0, "too_close_to_tell": 1}, "mean_difference": 0.353, "mean_absolute_difference_as_percent_of_the_mean_size": 20.7, "mean_absolute_difference_in_changes_between_members_as_percent_of_their_mean_size": 23.3}, "RPBE-D3 against r²SCAN+rVV10": {"on_each_member's_sign": {"agree": 4, "disagree": 0}, "on_each_pair's_order": {"agree": 5, "disagree": 0, "too_close_to_tell": 1}, "mean_difference": 0.27, "mean_absolute_difference_as_percent_of_the_mean_size": 15.9, "mean_absolute_difference_in_changes_between_members_as_percent_of_their_mean_size": 33.4}, "HSE06-D3 against r²SCAN+rVV10": {"on_each_member's_sign": {"agree": 4, "disagree": 0}, "on_each_pair's_order": {"agree": 5, "disagree": 0, "too_close_to_tell": 1}, "mean_difference": -0.0525, "mean_absolute_difference_as_percent_of_the_mean_size": 4.8, "mean_absolute_difference_in_changes_between_members_as_percent_of_their_mean_size": 19.9}, "ωB97M-V against r²SCAN+rVV10": {"on_each_member's_sign": {"agree": 4, "disagree": 0}, "on_each_pair's_order": {"agree": 5, "disagree": 0, "too_close_to_tell": 1}, "mean_difference": 0.085, "mean_absolute_difference_as_percent_of_the_mean_size": 5.0, "mean_absolute_difference_in_changes_between_members_as_percent_of_their_mean_size": 17.7}}}]}